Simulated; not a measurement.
{"formula": "CaBi2O6", "space_group": "P4_2/mnm", "property": "elastic stiffness", "method": {"name": "r²SCAN, from the stresses under strains of about 2% with the atoms relaxed, at 0 K", "program": "dft", "known_error": "In our tests of r²SCAN on semiconductors and insulators without moments, the bulk modulus was typically 6% from the measured one (167 crystals), and the shear modulus 4%, mostly too high (57). The strained cells have tetrahedra with Blöchl's correction."}, "notes": ["The constants are the independent ones, in Voigt's notation, with x along a and y in the plane of a and b.", "The first three moduli are a polycrystal's, as Hill's means of Reuss's and Voigt's bounds, and they give the sound speeds and the Debye temperature. The hydrostatic bulk modulus is a single crystal's, in the limit of zero pressure. The minimum conductivity is Cahill's estimate of what vibrations alone would carry in the same solid fully disordered, at high temperature, and isn't the crystal's.", "An elastically stable crystal can still have unstable vibrations.", "The values leave out spin–orbit coupling.", "The remaining notes are on the crystal's structure and ground state.", "The ground state's two gaps alone don't show whether spin–orbit coupling has inverted the bands."], "caution": "Some of these results are doubtful; see the notes after them.", "values": {"bulk_modulus_GPa": 126, "shear_modulus_GPa": 57.7, "young_modulus_GPa": 150, "poisson_ratio": 0.3, "elastically_stable": true, "elastic_constants_GPa": {"C11": 150, "C12": 110, "C13": 90.9, "C33": 274, "C44": 53.0, "C66": 147}, "density_g_per_cm3": 7.24, "hydrostatic_bulk_modulus_GPa": 123, "bulk_modulus_bounds_GPa": [123, 129], "shear_modulus_bounds_GPa": [46.1, 69.4], "universal_anisotropy_index": 2.6, "bulk_over_shear_modulus": 2.18, "young_moduli_along_x_y_z_GPa": [66.9, 66.9, 211], "linear_compressibilities_along_x_y_z_per_TPa": [3.35, 3.35, 1.43], "longitudinal_sound_speed_km_per_s": 5.29, "transverse_sound_speed_km_per_s": 2.82, "mean_sound_speed_km_per_s": 3.15, "debye_temperature_K": 388, "minimum_lattice_thermal_conductivity_W_per_m_K": 1.0}, "structure": {"cell": {"a": 5.013, "c": 10.111}, "sites": [["Ca", "2a", 0, 0, 0], ["Bi", "4e", 0, 0, 0.3328], ["O", "4f", 0.3178, 0.3178, 0], ["O", "8j", 0.2979, 0.2979, 0.3214]], "relaxed_in": "r²SCAN", "starting_structure": "a guess, made by putting other elements into another crystal's structure, and relaxing or resizing it with learned potentials"}, "ground_state": {"method": "r²SCAN", "program": "dft", "energy_above_hull_meV_per_atom": 55, "magnetic_order": "none"}, "notes_on_the_results": {"notes": ["The crystal is so anisotropic that its polycrystal's shear modulus, and what follows from that, is only a rough guide.", "A strain moves atoms by up to 0.13 Å, so a constant may depend on the strain's size. In one such metal, a shear constant was two fifths lower at a third of the strain, and in another it hardly changed.", "The remaining notes are on the crystal's structure and ground state.", "Another structure of this formula, one built by analogy with a form of SrBi₂O₆, in space group P-31m, lies 27 meV per atom below the crystal.", "In r²SCAN, a gap as narrow as this crystal's is often half the real one, or less."]}, "run_times": {"this_property": ["r²SCAN relaxation in a fixed cell for the elastic constants, 11 runs (18 atoms, 1,372 k-points): from 9 s (1 step) to 81 s (7 steps) on 16 vCPUs (AMD EPYC), summing to 7.8 min.", "r²SCAN single point for the elastic constants (18 atoms, 1,372 k-points): 9 s on 16 vCPUs (AMD EPYC).", "Together these used 2.1 vCPU-hours."]}}